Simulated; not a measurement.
{"formula": "FrSr(BH4)3", "space_group": "P2_12_12", "property": "effective masses", "method": {"name": "r²SCAN without spin–orbit coupling or phonons, as the bare bands' conductivity masses, averaged over each edge's carriers at 300 K", "program": "The DFT code and BoltzTraP2 26.3.1"}, "notes": ["A carrier's mass is the harmonic mean over directions.", "The distance to the next band is the least at one k-point, among the states within 0.1 eV of the edge.", "Spin–orbit coupling on its heavy atoms can change the masses markedly.", "The remaining notes are on the crystal's structure and ground state.", "Nearly all the compounds of Fr from which the hull is built are copies of like elements' compounds, so a missing competing phase is likelier than usual.", "The gap in r²SCAN is typically 20 to 30% too narrow, by our tests."], "caution": "Some of these results are doubtful; see the notes after them.", "structure": {"cell": {"a": 7.933, "b": 8.234, "c": 6.109}, "sites": [["Fr", "2a", 0, 0, 0.0436], ["Sr", "2b", 0, 0.5, 0.4822], ["B", "2b", 0, 0.5, 0.9827], ["B", "4c", 0.1887, 0.8134, 0.5611], ["H", "4c", 0.0754, 0.5993, 0.0953], ["H", "4c", 0.1029, 0.4275, 0.8701], ["H", "4c", 0.0578, 0.7733, 0.6491], ["H", "4c", 0.1934, 0.2804, 0.3173], ["H", "4c", 0.2084, 0.7439, 0.3862], ["H", "4c", 0.181, 0.9597, 0.5297]], "relaxed_in": "r²SCAN", "starting_structure": "a guess, made by putting other elements into another crystal's structure, with its cell estimated from like compounds, by learned potentials and a fit to DFT's volumes"}, "values": {"electron_mass_mₑ": 0.76, "electron_masses_by_direction_mₑ": {"along c": 0.47, "along a": 0.89, "along b": 1.4}, "electron_density_of_states_mass_mₑ": 0.83, "effective_density_of_conduction_states_at_300_K_per_cm3": 1.9e+19, "conduction_bottom_at": "Γ", "distance_to_the_next_conduction_band_eV": 0.36, "hole_mass_mₑ": 3.1, "hole_masses_by_direction_mₑ": {"along c": 1.9, "along b": 3.7, "along a": 5.9}, "hole_density_of_states_mass_mₑ": 5.6, "effective_density_of_valence_states_at_300_K_per_cm3": 3.3e+20, "valence_top_at": "Γ", "distance_to_the_next_valence_band_eV": 0.0}, "ground_state": {"method": "r²SCAN", "program": "dft", "energy_above_hull_meV_per_atom": 0, "magnetic_order": "none"}, "notes_on_the_results": {"on_the_method": {"known_error": "We have no test on bands as narrow as its holes', whose masses depend strongly on the functional, and whose real carriers often hop as small polarons, while in our tests the electrons' masses of 12 semiconductors were 8% off HSE06's."}}, "run_times": {"this_property": ["r²SCAN single point with band energies, 6 runs (34 atoms, 24 k-points): from 7 s (bands at 35 k-points) to 2.1 min (bands at 320 k-points) on 16 vCPUs, summing to 5.2 min.", "BoltzTraP2, band interpolation and Boltzmann transport (34 atoms, 8 bands, 467 irreducible k-points): 21 s on 4 vCPUs (AMD EPYC).", "Together these used 85 vCPU-minutes."]}}